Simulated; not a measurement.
{"material": "P4/mmm BaNb₇O₉(001) on I-42d AgGaS₂(101)", "family": "metals on semiconductors and insulators", "design": {"substrate": "AgGaS2", "film": "BaNb7O9", "fit": 1}, "method": "One abrupt interface between two stoichiometric slabs in vacuum, at 0 K, with the film strained to the substrate. Indices are on the axes of each space group's standard setting. Each crystal was relaxed beforehand in r²SCAN+rVV10 in VASP. The learned potential PET-MAD ranked its faces and endings, and with D3 chose the arrangement, and but for magnetic metals and some other magnets set the film's thinning and inner displacements and each slab's far face, which DFT holds as they are. r²SCAN+rVV10 in our DFT code (PAW, 480 eV, dipole correction) relaxed up to 6 Å on each side of the interface, and the same atoms of each slab alone, for up to three pairs of endings. The values are those of the pair with the highest work of separation less the cost of its two cuts, which is the potential's less what the bare slabs gain in DFT. Band edges are those of the unstrained bulk crystals in HSE06, plus any spin–orbit shift from r²SCAN in VASP, lined up by the atoms' potentials in each slab's middle, and followed to the interface along any field there.", "check_against_measurements": {"summary": "The barriers were compared with published measurements on 249 pairs, whatever face was measured and with a pair's two barriers related by its measured gap, and were 0.45 eV off for electrons and 0.53 for holes (root mean square), with the largest misses on wide gaps. Their differences between two substrates under one metal beat predicting none, though for electrons only narrowly without the gaps of over 5 eV, but those between two metals on one substrate didn't: they were 0.44 eV off against 0.38, though 70% of those measured at 0.2 eV or more had the right sign. The works were compared with those of 62 pairs, mostly from liquid drops on ceramics or glass and then raised by 28% (the median by which the solid metals' calculated surface energies exceed their liquids' measured surface tensions), and were 0.76 J/m² too high on average, most of all on nitrides, SiC and diamond, and their differences were worse than predicting none (1.04 against 0.54 J/m²). The dipole is unchecked. Where two metals' barriers were calculated to differ by 0.65 eV or more, the measured difference was typically a third of that, so a ranking of metals is the calculation's, and may not hold in real contacts. The 25 electron barriers that were calculated at 0.6 eV or less, with 1.5 eV or more for holes, were 0.5 eV too low on average. About a fifth of the library was added after this comparison: most of its magnets, ordered alloys and semimetals, every crystal of over 24 atoms, and those with Pr, Nd or a noble gas. Eleven electron barriers with those metals, seven of them Cr's, were then 0.77 eV off, or 0.43 without Cr on BN, which was 2.2 eV too low. Three more were stopped unfinished.", "properties": {"electron barrier": {"bar": "missed, with an error in a change of substrate of 0.63 eV, against a bar of 0.40 and 1.31 for predicting no change", "least_change_taken_as_resolved": "0.65 eV"}, "hole barrier": {"bar": "missed, with an error in a change of substrate of 0.80 eV, against a bar of 0.40 and 1.71 for predicting no change", "least_change_taken_as_resolved": "0.8 eV"}}, "failed": {"a barrier's change between two metals on one substrate": "an error of 0.44 eV, against a bar of 0.40 and 0.38 for predicting no change", "work of separation": "an error in a change of 1.04 J/m², against a bar of 0.45 and 0.54 for predicting no change"}}, "known_limit": "Against measurements of liquid metals on crystals with a gap, this method's works of separation did worse than predicting no change. They are those of ideal, clean faces, and can be many times the measured ones, above all on diamond, SiC and nitrides. Our DFT code often warns that a k-mesh, which is shifted off Γ, lacks the crystal's symmetry. For 107 bulk crystals with that warning, the HSE06 gaps were within 0.1 eV of VASP's. Its effect on the slabs is untested.", "warnings": ["Nothing tests how far the two crystals would react in time, or whether this interface could be grown. Other faces, endings or oxygen contents can give very different values."], "substrate": {"formula": "AgGaS2", "space_group": "I-42d", "lattice_lengths_A": [5.735, 5.735, 10.313], "face": "(101)", "cells_in_the_ending": 1, "outer_planes_before_relaxing": "S, Ga at 0.4 Å, S at 1.1 Å, Ga at 1.7 Å", "on_the_relaxed_bare_face": "each element's outermost atom lies at a depth of 0.0 Å for S, 1.0 Å for Ga and 2.8 Å for Ag", "hse06_gap_eV": 2.27, "r2scan_rvv10_gap_without_spin_orbit_coupling_eV": 1.56, "spin_orbit_coupling_included": true, "bare_ionisation_energy_eV": 6.58, "bare_electron_affinity_eV": 4.31}, "film": {"formula": "BaNb7O9", "space_group": "P4/mmm", "lattice_lengths_A": [4.191, 4.191, 12.408], "face": "(001)", "cells_in_the_ending": 1, "outer_planes_before_relaxing": "NbO₂, Nb₂O at 2.1 Å", "on_the_relaxed_bare_face": "each element's outermost atom lies at a depth of 0.0 Å for O, 0.1 Å for Nb and 10.4 Å for Ba", "note": "The lattice lengths are the unstrained crystal's, and the bare levels the strained film's.", "bare_work_function_eV": 2.84}, "fit": "4 cells of BaNb₇O₉(001) on 2 of AgGaS₂(101), with [110] along [010], in 67.7 Å² and 148 atoms; the film is strained by −0.5% and −3.2% in the plane and +1.2% along its normal", "values": {"electron_barrier_eV": 1.1, "hole_barrier_eV": 1.18, "work_of_separation_J_per_m2": 0.83, "shortest_distance_across_A": 2.65, "interface_dipole_eV": -2.57}, "standard_errors": {}, "definitions": {"electron_barrier_eV": "The substrate's conduction edge less the Fermi level.", "hole_barrier_eV": "The Fermi level less the substrate's valence edge.", "work_of_separation_J_per_m2": "The energy to part the interface into two relaxed slabs, with the film still strained.", "shortest_distance_across_A": "The shortest distance between an atom of the substrate and one of the film.", "interface_dipole_eV": "How far joining raises the film's levels against the substrate's, from where a common vacuum level puts them."}, "search": ["the learned potential PET-MAD, with D3's dispersion, relaxed 32 placings of 4 pairs of endings, and has a work of separation of 0.71 J/m² for this one", "AgGaS₂ ends, before relaxing and in one cell of its face, in S, Ga at 0.4 Å, S at 1.1 Å, Ga at 1.7 Å", "BaNb₇O₉ ends, before relaxing and in one cell of its face, in NbO₂, Nb₂O at 2.1 Å"], "other_endings": ["in the same DFT with BaNb₇O₉ ending in BaO, NbO₂ at 2.0 Å, which ranks 0.07 J/m² behind: electron barrier 0.25 eV, hole barrier 2.02 eV, dipole −3.55 eV and work of separation 0.77 J/m², with a bare work function of 1.01 eV for BaNb₇O₉ and Ba–S nearest across (its joined cell's furthest atom, of Ga, moved 1.46 Å; less sure, for charge in r²SCAN's own bands and a rearranged joined cell)", "in the same DFT with AgGaS₂ ending in Ag, S at 0.6 Å, Ag at 1.3 Å, S at 2.1 Å and BaNb₇O₉ ending in BaO, NbO₂ at 2.0 Å, which ranks 0.08 J/m² behind: electron barrier 0.58 eV, hole barrier 1.69 eV, dipole −3.51 eV and work of separation 0.76 J/m², with a bare ionisation energy of 6.22 eV for AgGaS₂, a bare work function of 1.01 eV for BaNb₇O₉ and O–Ag nearest across (its joined cell's furthest atom, of Ag, moved 2.45 Å; less sure, for a rearranged joined cell)"], "bonding": "shortest distance across 2.65 Å (Nb–S, the film's atom first); contacts within 1.17 times their covalent radii and 0.7 Å of both atoms' shortest: Nb–S 4.4 per nm² at 2.65–2.85 Å, Nb–Ga 1.5 per nm² at 2.71 Å", "structure": {"cell_A": [[5.735, 0.0, 0.0], [0.0, 11.8, 0.0], [0.0, 0.0, 50.4]], "symbols": "Ag S Ag S Ga S Ga S Ag S Ag S Ga S Ga S Ag S Ag S Ga S Ga S Ag S Ag S Ga S Ga S Ag S Ag S Ga S Ga S Ag S Ag S Ga S Ga S Ag S Ag S Ga S Ga S Ag S Ag S Ga S Ga S Ag S Ag S Ga S Ga S Ag S Ag S Ga S Ga S Ba O O O Nb Nb Nb O Nb O O O Nb Nb Nb O O Ba O O O Nb Nb Nb O Nb O O O Nb Nb Nb O O Ba O O O Nb Nb Nb O Nb O O O Nb Nb Nb O O Ba O O O Nb Nb Nb O Nb O O O Nb Nb Nb O O", "substrate_atoms": 80, "positions_from_the_learned_potential_A": [[2.69, 4.28, 7.38], [0.87, 5.69, 6.92], [5.45, 1.11, 8.17], [4.42, 3.37, 8.7], [0.08, 5.21, 8.96], [1.68, 1.09, 9.69], [2.86, 2.94, 10.34], [1.43, 4.65, 10.76], [0.02, 0.66, 11.56], [4.08, 2.48, 12.21], [5.73, 4.3, 12.83], [1.43, 0.33, 13.65], [2.87, 2.05, 14.09], [1.65, 3.87, 14.71], [2.87, 5.69, 15.34], [4.3, 1.51, 15.77], [5.73, 3.44, 16.59], [4.08, 5.26, 17.22], [2.87, 1.19, 17.84], [1.43, 3.12, 18.66], [2.87, 4.83, 19.1], [4.52, 0.76, 19.72], [5.73, 2.58, 20.35], [4.3, 4.3, 20.79], [2.87, 0.33, 21.6], [1.22, 2.15, 22.23], [2.87, 3.97, 22.86], [4.3, 0.0, 23.67], [5.73, 1.72, 24.11], [4.52, 3.54, 24.74], [5.73, 5.37, 25.36], [1.47, 1.22, 25.78], [2.81, 3.2, 26.65], [1.2, 5.03, 27.3], [0.24, 0.53, 27.86], [4.53, 2.6, 28.45], [5.71, 4.47, 29.17], [1.66, 0.18, 29.89], [2.65, 2.08, 29.47], [1.63, 3.69, 30.53], [5.55, 10.18, 7.38], [3.74, 11.59, 6.92], [2.59, 7.01, 8.17], [1.55, 9.27, 8.7], [2.95, 11.11, 8.96], [4.55, 6.99, 9.69], [5.73, 8.84, 10.34], [4.29, 10.55, 10.76], [2.89, 6.56, 11.56], [1.22, 8.38, 12.21], [2.87, 10.2, 12.83], [4.3, 6.23, 13.65], [5.73, 7.95, 14.09], [4.52, 9.77, 14.71], [5.73, 11.59, 15.34], [1.43, 7.41, 15.77], [2.87, 9.34, 16.59], [1.22, 11.16, 17.22], [5.73, 7.09, 17.84], [4.3, 9.02, 18.66], [5.73, 10.73, 19.1], [1.65, 6.66, 19.72], [2.87, 8.48, 20.35], [1.43, 10.2, 20.79], [5.73, 6.23, 21.6], [4.08, 8.05, 22.23], [5.73, 9.87, 22.86], [1.43, 5.9, 23.67], [2.87, 7.62, 24.11], [1.65, 9.44, 24.74], [2.87, 11.27, 25.36], [4.25, 7.02, 25.86], [5.71, 8.96, 26.61], [4.09, 10.82, 27.18], [3.17, 6.59, 28.21], [1.54, 8.52, 28.55], [2.9, 10.25, 29.06], [4.64, 6.15, 30.22], [0.33, 8.23, 30.54], [4.57, 10.1, 30.52], [1.43, 5.41, 43.4], [4.29, 5.4, 43.48], [2.86, 3.93, 41.5], [2.86, 6.88, 41.5], [4.29, 5.4, 41.4], [2.86, 3.92, 39.38], [2.86, 6.87, 39.38], [1.43, 5.4, 39.29], [4.29, 5.39, 37.26], [2.86, 3.92, 37.24], [2.85, 6.88, 37.24], [1.42, 5.4, 35.24], [2.86, 3.93, 35.04], [2.89, 6.83, 35.05], [4.29, 5.45, 33.02], [2.9, 3.92, 33.04], [2.85, 6.9, 32.99], [1.43, 11.31, 43.4], [4.29, 11.3, 43.48], [2.86, 9.83, 41.5], [2.86, 0.98, 41.5], [4.29, 11.3, 41.4], [2.86, 9.82, 39.38], [2.86, 0.97, 39.38], [1.43, 11.3, 39.29], [4.29, 11.32, 37.24], [2.85, 9.83, 37.25], [2.86, 0.98, 37.22], [1.42, 11.31, 35.22], [2.9, 9.88, 35.07], [2.86, 0.97, 34.97], [4.29, 11.23, 32.97], [2.81, 9.81, 33.04], [2.86, 0.98, 32.95], [4.3, 8.36, 43.4], [1.42, 8.35, 43.48], [5.73, 6.88, 41.5], [5.73, 9.83, 41.5], [1.43, 8.35, 41.4], [5.73, 6.87, 39.38], [5.73, 9.82, 39.38], [4.29, 8.35, 39.29], [1.43, 8.35, 37.32], [5.73, 6.87, 37.25], [5.73, 9.83, 37.26], [4.28, 8.35, 35.26], [5.71, 6.86, 35.07], [5.7, 9.85, 35.08], [1.42, 8.33, 33.06], [5.73, 6.87, 33.05], [0.04, 9.83, 33.08], [4.3, 2.46, 43.4], [1.42, 2.45, 43.48], [5.73, 0.98, 41.5], [5.73, 3.93, 41.5], [1.43, 2.45, 41.4], [5.73, 0.97, 39.38], [5.73, 3.92, 39.38], [4.29, 2.45, 39.29], [1.42, 2.44, 37.28], [5.72, 0.98, 37.22], [5.72, 3.92, 37.24], [4.29, 2.44, 35.2], [5.72, 0.97, 34.97], [0.0, 3.91, 35.03], [1.41, 2.49, 32.98], [5.71, 0.97, 32.94], [5.7, 3.94, 33.01]], "relaxed_positions_A": [[2.69, 4.28, 7.38], [0.87, 5.69, 6.92], [5.45, 1.11, 8.17], [4.42, 3.37, 8.7], [0.08, 5.21, 8.96], [1.68, 1.09, 9.69], [2.86, 2.94, 10.34], [1.43, 4.65, 10.76], [0.02, 0.66, 11.56], [4.08, 2.48, 12.21], [5.73, 4.3, 12.83], [1.43, 0.33, 13.65], [2.87, 2.05, 14.09], [1.65, 3.87, 14.71], [2.87, 5.69, 15.34], [4.3, 1.51, 15.77], [5.73, 3.44, 16.59], [4.08, 5.26, 17.22], [2.87, 1.19, 17.84], [1.43, 3.12, 18.66], [2.87, 4.83, 19.1], [4.52, 0.76, 19.72], [5.73, 2.58, 20.35], [4.3, 4.3, 20.79], [2.87, 0.33, 21.6], [1.22, 2.15, 22.23], [2.87, 3.97, 22.86], [4.3, 0.0, 23.67], [5.73, 1.72, 24.11], [4.52, 3.54, 24.74], [5.73, 5.37, 25.36], [1.49, 1.23, 25.77], [2.83, 3.23, 26.66], [1.19, 5.03, 27.3], [0.23, 0.56, 27.84], [4.52, 2.61, 28.47], [5.69, 4.49, 29.17], [1.63, 0.19, 29.87], [2.65, 2.09, 29.49], [1.62, 3.71, 30.56], [5.55, 10.18, 7.38], [3.74, 11.59, 6.92], [2.59, 7.01, 8.17], [1.55, 9.27, 8.7], [2.95, 11.11, 8.96], [4.55, 6.99, 9.69], [5.73, 8.84, 10.34], [4.29, 10.55, 10.76], [2.89, 6.56, 11.56], [1.22, 8.38, 12.21], [2.87, 10.2, 12.83], [4.3, 6.23, 13.65], [5.73, 7.95, 14.09], [4.52, 9.77, 14.71], [5.73, 11.59, 15.34], [1.43, 7.41, 15.77], [2.87, 9.34, 16.59], [1.22, 11.16, 17.22], [5.73, 7.09, 17.84], [4.3, 9.02, 18.66], [5.73, 10.73, 19.1], [1.65, 6.66, 19.72], [2.87, 8.48, 20.35], [1.43, 10.2, 20.79], [5.73, 6.23, 21.6], [4.08, 8.05, 22.23], [5.73, 9.87, 22.86], [1.43, 5.9, 23.67], [2.87, 7.62, 24.11], [1.65, 9.44, 24.74], [2.87, 11.27, 25.36], [4.24, 7.01, 25.86], [5.7, 8.95, 26.6], [4.09, 10.82, 27.19], [3.18, 6.6, 28.23], [1.53, 8.53, 28.54], [2.89, 10.27, 29.06], [4.63, 6.16, 30.25], [0.36, 8.25, 30.53], [4.55, 10.11, 30.55], [1.43, 5.4, 43.37], [4.29, 5.39, 43.45], [2.86, 3.92, 41.48], [2.86, 6.87, 41.48], [4.29, 5.39, 41.38], [2.86, 3.92, 39.36], [2.86, 6.86, 39.36], [1.43, 5.39, 39.27], [4.29, 5.38, 37.23], [2.86, 3.91, 37.23], [2.86, 6.86, 37.23], [1.42, 5.39, 35.2], [2.85, 3.91, 35.05], [2.87, 6.84, 35.07], [4.29, 5.44, 32.99], [2.9, 3.91, 33.05], [2.85, 6.87, 33.0], [1.43, 11.3, 43.37], [4.29, 11.29, 43.45], [2.86, 9.82, 41.48], [2.86, 0.97, 41.48], [4.29, 11.29, 41.38], [2.86, 9.82, 39.36], [2.86, 0.96, 39.36], [1.43, 11.29, 39.27], [4.29, 11.3, 37.22], [2.86, 9.82, 37.24], [2.86, 0.97, 37.22], [1.42, 11.3, 35.19], [2.87, 9.84, 35.08], [2.86, 0.96, 35.0], [4.29, 11.22, 32.95], [2.82, 9.8, 33.05], [2.87, 0.97, 32.97], [4.3, 8.35, 43.37], [1.42, 8.34, 43.45], [5.73, 6.87, 41.48], [5.73, 9.82, 41.48], [1.43, 8.34, 41.38], [5.73, 6.87, 39.36], [5.73, 9.81, 39.36], [4.29, 8.34, 39.27], [1.43, 8.34, 37.23], [5.73, 6.86, 37.24], [5.73, 9.82, 37.24], [4.28, 8.34, 35.2], [5.72, 6.86, 35.08], [5.72, 9.82, 35.07], [1.42, 8.32, 33.03], [5.73, 6.86, 33.05], [0.02, 9.81, 33.07], [4.3, 2.45, 43.37], [1.42, 2.44, 43.45], [5.73, 0.97, 41.48], [5.73, 3.92, 41.48], [1.43, 2.44, 41.38], [5.73, 0.97, 39.36], [5.73, 3.91, 39.36], [4.29, 2.44, 39.27], [1.42, 2.43, 37.22], [5.73, 0.96, 37.22], [5.73, 3.91, 37.22], [4.29, 2.43, 35.18], [5.73, 0.97, 35.0], [-0.0, 3.9, 35.03], [1.41, 2.47, 32.98], [5.72, 0.96, 32.97], [5.71, 3.94, 33.02]], "largest_force_eV_per_A": 0.047}, "run_times": ["structure search with the learned potential PET-MAD and D3 (148 atoms): 327 s on 16 vCPUs (AMD EPYC).", "r²SCAN+rVV10 potentials and edges of a bulk crystal in our DFT code (8 atoms): 6 s on 16 vCPUs (AMD EPYC).", "HSE06 band edges of a bulk crystal in our DFT code (8 atoms): 11 s on 16 vCPUs (AMD EPYC).", "r²SCAN+rVV10 relaxation of a slab in our DFT code, 8 runs (68 to 148 atoms): 82 to 3,669 s each on 16 vCPUs (Intel Xeon).", "r²SCAN+rVV10 single point of a slab in our DFT code, 3 runs (148 atoms): 293 to 444 s each on 60 vCPUs (AMD EPYC, Intel Xeon).", "r²SCAN+rVV10 single point of a slab in our DFT code, 4 runs (68 to 80 atoms): 116 to 189 s each on 16 vCPUs (Intel Xeon)."]}